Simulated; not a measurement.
{"material": "C2/m CoGe(001) on P-4m2 AlGaAs₂(001) [zincblende (100)]", "family": "metals on semiconductors and insulators", "design": {"substrate": "AlGaAs2", "film": "CoGe", "fit": 1}, "method": "One abrupt interface between two stoichiometric slabs in vacuum, at 0 K, with the film strained to the substrate. Indices are on the axes of each space group's standard setting. Each crystal was relaxed beforehand in r²SCAN+rVV10 in VASP. The learned potential PET-MAD ranked its faces and endings, and with D3 chose the arrangement, and but for magnetic metals and some other magnets set the film's thinning and inner displacements and each slab's far face, which DFT holds as they are. r²SCAN+rVV10 in our DFT code (PAW, 480 eV, dipole correction) relaxed up to 6 Å on each side of the interface, and the same atoms of each slab alone, for up to three pairs of endings. The values are those of the pair with the highest work of separation less the cost of its two cuts, which is the potential's less what the bare slabs gain in DFT. That pair's bare film is then compared, by its shape, with a table, made once beforehand, of the substrates that this library's calculations relaxed for the same cut of its face. Here the most like of them lies clearly above the lowest in a cell that tiles this one, of those with no more paired anions. So the film is also started from that lowest slab, strained to fit, and relaxed and run in the same way as the search's. It ends 0.34 J/m² lower, so the work of separation, the film's bare levels and the dipole are that film's. Band edges are those of the unstrained bulk crystals in HSE06, plus any spin–orbit shift, lined up by the atoms' potentials in each slab's middle, and followed to the interface along any field there. The spin–orbit shifts of AlGaAs₂ are from r²SCAN in VASP.", "check_against_measurements": {"summary": "The barriers were compared with published measurements on 249 pairs, whatever face was measured and with a pair's two barriers related by its measured gap, and were 0.45 eV off for electrons and 0.53 for holes (root mean square), with the largest misses on wide gaps. Their differences between two substrates under one metal beat predicting none, though for electrons only narrowly without the gaps of over 5 eV, but those between two metals on one substrate didn't: they were 0.44 eV off against 0.38, though 70% of those measured at 0.2 eV or more had the right sign. The works were compared with those of 62 pairs, mostly from liquid drops on ceramics or glass and then raised by 28% (the median by which the solid metals' calculated surface energies exceed their liquids' measured surface tensions), and were 0.76 J/m² too high on average, most of all on nitrides, SiC and diamond, and their differences were worse than predicting none (1.04 against 0.54 J/m²). The dipole is unchecked. Where two metals' barriers were calculated to differ by 0.65 eV or more, the measured difference was typically a third of that, so a ranking of metals is the calculation's, and may not hold in real contacts. The 25 electron barriers that were calculated at 0.6 eV or less, with 1.5 eV or more for holes, were 0.5 eV too low on average. About a fifth of the library was added after this comparison: most of its magnets, ordered alloys and semimetals, every crystal of over 24 atoms, and those with Pr, Nd or a noble gas. Eleven electron barriers with those metals, seven of them Cr's, were then 0.77 eV off, or 0.43 without Cr on BN, which was 2.2 eV too low. Three more were stopped unfinished.", "properties": {"electron barrier": {"bar": "missed, with an error in a change of substrate of 0.63 eV, against a bar of 0.40 and 1.31 for predicting no change", "least_change_taken_as_resolved": "0.65 eV"}, "hole barrier": {"bar": "missed, with an error in a change of substrate of 0.80 eV, against a bar of 0.40 and 1.71 for predicting no change", "least_change_taken_as_resolved": "0.8 eV"}}, "failed": {"a barrier's change between two metals on one substrate": "an error of 0.44 eV, against a bar of 0.40 and 0.38 for predicting no change", "work of separation": "an error in a change of 1.04 J/m², against a bar of 0.45 and 0.54 for predicting no change"}}, "known_limit": "Against measurements of liquid metals on crystals with a gap, this method's works of separation did worse than predicting no change. They are those of ideal, clean faces, and can be many times the measured ones, above all on diamond, SiC and nitrides.", "warnings": ["Under this face, AlGaAs₂'s ordered cell has planes with unlike shares of Ga and Al, where a random alloy's are alike. So its bare levels and the values belong to this ordering and ending, and needn't be the alloy's.", "AlGaAs₂ is a small ordered cell, which stands for a crystal whose mixed atoms are usually disordered. Its gap and band edges may differ from a random one's by a few tenths of an eV.", "Nothing tests how far the two crystals would react in time, or whether this interface could be grown. Other faces, endings or oxygen contents can give very different values."], "caution": "Some of these results are doubtful; see the notes after them.", "substrate": {"formula": "AlGaAs2", "space_group": "P-4m2", "lattice_lengths_A": [3.996, 3.996, 5.672], "face": "(001)", "cells_in_the_ending": 2, "outer_planes_before_relaxing": "Ga, As₂ at 1.4 Å, Al₂ at 2.8 Å", "on_the_relaxed_bare_face": "each element's outermost atom lies at a depth of 0.0 Å for Ga, 0.1 Å for As and 1.6 Å for Al", "hse06_gap_eV": 1.75, "r2scan_rvv10_gap_without_spin_orbit_coupling_eV": 1.46, "spin_orbit_coupling_included": true, "bare_ionisation_energy_eV": 5.2, "bare_electron_affinity_eV": 3.45}, "film": {"formula": "CoGe", "space_group": "C2/m", "lattice_lengths_A": [11.555, 3.704, 4.861], "face": "(001)", "cells_in_the_ending": 1, "outer_planes_before_relaxing": "Co, Ge at 0.9 Å, CoGe at 1.5 Å, Co at 2.4 Å", "on_the_relaxed_bare_face": "each element's outermost atom lies at a depth of 0.0 Å for Co and 0.7 Å for Ge", "note": "The lattice lengths are the unstrained crystal's, and the bare levels the strained film's.", "bare_work_function_eV": 4.2}, "fit": "3 cells of CoGe(001) on 4 of AlGaAs₂(001), with [130] along [010], in 63.9 Å² and 136 atoms; the film is strained by +1.7% and −2.2% in the plane and +0.2% along its normal", "values": {"electron_barrier_eV": 0.93, "hole_barrier_eV": 0.82, "work_of_separation_J_per_m2": 2.15, "shortest_distance_across_A": 2.33, "interface_dipole_eV": -0.19}, "standard_errors": {}, "definitions": {"electron_barrier_eV": "The substrate's conduction edge less the Fermi level.", "hole_barrier_eV": "The Fermi level less the substrate's valence edge.", "work_of_separation_J_per_m2": "The energy to part the interface into two relaxed slabs, with the film still strained.", "shortest_distance_across_A": "The shortest distance between an atom of the substrate and one of the film.", "interface_dipole_eV": "How far joining raises the film's levels against the substrate's, from where a common vacuum level puts them."}, "search": ["the learned potential PET-MAD, with D3's dispersion, relaxed 30 placings of 3 pairs of endings, and has a work of separation of 2.49 J/m² for this one, against its own bare slabs", "AlGaAs₂(001) is made neutral by a partly filled outer plane, and ends, before relaxing and in 2 cells of its face, in Ga, As₂ at 1.4 Å, Al₂ at 2.8 Å", "CoGe ends, before relaxing and in one cell of its face, in Co, Ge at 0.9 Å, CoGe at 1.5 Å, Co at 2.4 Å", "AlGaAs₂'s indices are on its ordered cell's axes, and its (001) is the (100) face of its parent zincblende"], "other_endings": ["with CoGe ending in CoGe, Ge at 0.7 Å, Co at 1.6 Å, Ge at 2.4 Å, the search's own cells rank 1.23 J/m² behind in the same DFT, and that pair was taken no further", "with CoGe ending in Ge, CoGe at 0.6 Å, Co at 1.5 Å, CoGe at 2.5 Å, the search's own cells rank 1.42 J/m² behind in the same DFT, and that pair was taken no further"], "bonding": "shortest distance across 2.33 Å (Co–As, the film's atom first); contacts within 1.17 times their covalent radii and 0.7 Å of both atoms' shortest: Co–As 11.0 per nm² at 2.33–2.59 Å, Co–Ga 6.3 per nm² at 2.35–2.55 Å, Ge–Ga 3.1 per nm² at 2.60–2.64 Å, Co–Al 1.6 per nm² at 2.81 Å", "structure": {"cell_A": [[0.0, 7.992, 0.0], [-7.992, 0.0, 0.0], [0.0, 0.0, 48.0]], "symbols": "Ga As As Al Al As As Ga Ga As As Al Al As As Ga Ga As As Al Al As As Ga Ga As As Al Al As As Ga Ga As As Al Al As As Ga Ga As As Al Al As As Ga Ga As As Al Al As As Ga Ga As As Al Al As As Ga Ge Ge Co Co Co Ge Ge Co Ge Ge Co Co Co Ge Ge Co Ge Ge Co Co Co Ge Ge Co Ge Ge Co Co Co Ge Ge Co Ge Ge Co Co Co Ge Ge Co Ge Ge Co Co Co Ge Ge Co Ge Ge Co Co Co Ge Ge Co Ge Ge Co Co Co Ge Ge Co Ge Ge Co Co Co Ge Ge Co", "substrate_atoms": 64, "positions_from_the_learned_potential_A": [[-0.0, 7.99, 6.55], [-7.99, 5.71, 6.6], [-0.0, 2.28, 6.6], [-2.0, 5.99, 8.09], [-2.0, 1.99, 8.09], [-5.99, 3.99, 9.53], [-2.0, 3.99, 9.53], [0.0, 0.0, 10.94], [0.0, 4.0, 10.94], [0.0, 5.99, 12.36], [0.0, 2.0, 12.36], [-2.0, 5.99, 13.78], [-2.0, 2.0, 13.78], [-5.99, 4.0, 15.19], [-2.0, 4.0, 15.19], [0.0, 0.0, 16.62], [0.0, 4.0, 16.62], [0.0, 5.99, 18.04], [0.0, 2.0, 18.04], [-2.0, 5.99, 19.45], [-2.0, 2.0, 19.45], [-5.99, 4.0, 20.87], [-2.0, 4.0, 20.87], [-0.01, 0.04, 22.28], [-7.98, 4.01, 22.29], [-7.99, 6.03, 23.69], [-7.97, 2.03, 23.73], [-2.0, 6.0, 25.05], [-1.99, 1.92, 25.13], [-6.01, 4.03, 26.33], [-2.55, 3.96, 26.42], [-0.2, 3.89, 27.42], [-4.0, 4.0, 6.55], [-4.0, 1.71, 6.6], [-4.0, 6.28, 6.6], [-6.0, 2.0, 8.09], [-5.99, 5.99, 8.09], [-1.99, 7.99, 9.53], [-6.0, 7.99, 9.53], [-4.0, 4.0, 10.94], [-4.0, 0.0, 10.94], [-4.0, 2.0, 12.36], [-4.0, 5.99, 12.36], [-5.99, 2.0, 13.78], [-5.99, 5.99, 13.78], [-2.0, 0.0, 15.19], [-5.99, 0.0, 15.19], [-4.0, 4.0, 16.62], [-4.0, 0.0, 16.62], [-4.0, 2.0, 18.04], [-4.0, 5.99, 18.04], [-5.99, 2.0, 19.45], [-5.99, 5.99, 19.45], [-2.0, 0.0, 20.87], [-5.99, 0.0, 20.87], [-3.99, 3.99, 22.31], [-3.99, 7.96, 22.25], [-3.95, 1.92, 23.68], [-4.05, 6.01, 23.71], [-5.93, 1.97, 25.08], [-6.05, 6.15, 25.17], [-1.43, 7.99, 26.58], [-5.75, 0.12, 26.7], [-3.56, 6.65, 27.26], [-7.39, 7.15, 41.45], [-2.9, 6.31, 40.8], [-2.53, 4.02, 40.67], [-0.73, 5.82, 40.11], [-4.36, 4.85, 39.07], [-1.37, 7.84, 39.02], [-2.02, 4.52, 38.4], [-0.44, 6.1, 37.62], [-4.17, 5.04, 36.7], [-2.13, 7.08, 36.24], [-1.81, 4.73, 36.03], [-0.13, 6.41, 35.2], [-3.77, 5.44, 34.36], [-0.79, 0.41, 34.15], [-1.43, 5.11, 33.66], [-7.8, 6.69, 32.77], [-3.65, 5.7, 31.95], [-1.54, 7.67, 31.42], [-1.31, 5.33, 31.26], [-7.55, 7.02, 30.33], [-3.32, 6.15, 29.62], [-2.74, 3.79, 29.53], [-1.02, 5.82, 28.96], [-7.59, 7.27, 27.86], [-2.06, 1.82, 41.45], [-5.57, 0.98, 40.8], [-5.19, 6.68, 40.67], [-3.4, 0.49, 40.11], [-7.02, 7.52, 39.07], [-4.03, 2.52, 39.02], [-4.69, 7.19, 38.4], [-3.1, 0.78, 37.62], [-6.83, 7.7, 36.7], [-4.79, 1.75, 36.24], [-4.48, 7.39, 36.03], [-2.79, 1.09, 35.2], [-6.44, 0.11, 34.36], [-3.46, 3.08, 34.15], [-4.1, 7.77, 33.66], [-2.47, 1.37, 32.81], [-6.21, 0.25, 31.87], [-4.13, 2.41, 31.52], [-3.92, 0.08, 31.26], [-2.11, 1.72, 30.42], [-5.84, 0.52, 29.24], [-5.69, 6.12, 29.09], [-3.5, 0.59, 28.98], [-1.92, 2.08, 27.88], [-4.73, 4.48, 41.45], [-0.24, 3.65, 40.8], [-7.86, 1.36, 40.67], [-6.06, 3.15, 40.11], [-1.69, 2.19, 39.07], [-6.69, 5.18, 39.02], [-7.35, 1.86, 38.4], [-5.77, 3.44, 37.62], [-1.5, 2.38, 36.7], [-7.46, 4.42, 36.24], [-7.14, 2.06, 36.03], [-5.45, 3.75, 35.2], [-1.11, 2.77, 34.36], [-6.12, 5.74, 34.15], [-6.76, 2.45, 33.66], [-5.2, 4.07, 32.78], [-0.85, 2.94, 32.0], [-6.94, 4.95, 31.33], [-6.47, 2.54, 31.25], [-4.88, 4.35, 30.39], [-0.38, 3.4, 29.7], [-0.16, 1.1, 29.22], [-5.92, 2.85, 28.95], [-4.36, 4.46, 27.93]], "relaxed_positions_A": [[-0.0, 7.99, 6.55], [-7.99, 5.71, 6.6], [-0.0, 2.28, 6.6], [-2.0, 5.99, 8.09], [-2.0, 1.99, 8.09], [-5.99, 3.99, 9.53], [-2.0, 3.99, 9.53], [0.0, 0.0, 10.94], [0.0, 4.0, 10.94], [0.0, 5.99, 12.36], [0.0, 2.0, 12.36], [-2.0, 5.99, 13.78], [-2.0, 2.0, 13.78], [-5.99, 4.0, 15.19], [-2.0, 4.0, 15.19], [0.0, 0.0, 16.62], [0.0, 4.0, 16.62], [0.0, 5.99, 18.04], [0.0, 2.0, 18.04], [-2.0, 5.99, 19.45], [-2.0, 2.0, 19.45], [-5.99, 4.0, 20.87], [-2.0, 4.0, 20.87], [-0.02, 0.03, 22.29], [-7.98, 4.0, 22.28], [-8.0, 6.02, 23.68], [-7.98, 2.02, 23.73], [-1.99, 5.99, 25.11], [-2.0, 1.91, 25.14], [-6.04, 4.01, 26.35], [-2.59, 3.93, 26.44], [-0.22, 3.9, 27.47], [-4.0, 4.0, 6.55], [-4.0, 1.71, 6.6], [-4.0, 6.28, 6.6], [-6.0, 2.0, 8.09], [-5.99, 5.99, 8.09], [-1.99, 7.99, 9.53], [-6.0, 7.99, 9.53], [-4.0, 4.0, 10.94], [-4.0, 0.0, 10.94], [-4.0, 2.0, 12.36], [-4.0, 5.99, 12.36], [-5.99, 2.0, 13.78], [-5.99, 5.99, 13.78], [-2.0, 0.0, 15.19], [-5.99, 0.0, 15.19], [-4.0, 4.0, 16.62], [-4.0, 0.0, 16.62], [-4.0, 2.0, 18.04], [-4.0, 5.99, 18.04], [-5.99, 2.0, 19.45], [-5.99, 5.99, 19.45], [-2.0, 0.0, 20.87], [-5.99, 0.0, 20.87], [-3.99, 3.98, 22.31], [-4.0, 7.96, 22.25], [-3.96, 1.92, 23.67], [-4.02, 6.02, 23.72], [-5.93, 1.94, 25.09], [-6.04, 6.12, 25.16], [-1.42, 8.01, 26.61], [-5.76, 0.08, 26.71], [-3.61, 6.64, 27.3], [-7.37, 7.17, 41.51], [-2.88, 6.33, 40.86], [-2.51, 4.04, 40.73], [-0.71, 5.84, 40.17], [-4.34, 4.87, 39.14], [-1.35, 7.87, 39.08], [-2.0, 4.55, 38.47], [-0.42, 6.13, 37.68], [-4.15, 5.06, 36.76], [-2.11, 7.1, 36.31], [-1.79, 4.75, 36.09], [-0.11, 6.44, 35.26], [-3.75, 5.46, 34.42], [-0.77, 0.44, 34.21], [-1.41, 5.13, 33.72], [-7.77, 6.7, 32.81], [-3.63, 5.73, 31.99], [-1.53, 7.68, 31.48], [-1.29, 5.35, 31.32], [-7.53, 7.07, 30.38], [-3.34, 6.13, 29.62], [-2.74, 3.79, 29.57], [-1.05, 5.86, 29.03], [-7.59, 7.24, 27.89], [-2.04, 1.84, 41.51], [-5.55, 1.01, 40.86], [-5.17, 6.71, 40.73], [-3.38, 0.51, 40.17], [-7.0, 7.54, 39.14], [-4.01, 2.54, 39.08], [-4.67, 7.21, 38.47], [-3.08, 0.8, 37.68], [-6.81, 7.73, 36.76], [-4.77, 1.78, 36.31], [-4.46, 7.41, 36.09], [-2.77, 1.11, 35.26], [-6.42, 0.13, 34.42], [-3.44, 3.1, 34.21], [-4.08, 7.8, 33.72], [-2.47, 1.39, 32.87], [-6.19, 0.28, 31.95], [-4.12, 2.41, 31.54], [-3.89, 0.09, 31.31], [-2.08, 1.73, 30.48], [-5.84, 0.54, 29.26], [-5.72, 6.11, 29.11], [-3.48, 0.57, 29.04], [-1.95, 2.08, 27.94], [-4.71, 4.51, 41.51], [-0.22, 3.67, 40.86], [-7.83, 1.38, 40.73], [-6.04, 3.18, 40.17], [-1.67, 2.21, 39.14], [-6.67, 5.2, 39.08], [-7.33, 1.88, 38.47], [-5.75, 3.46, 37.68], [-1.48, 2.4, 36.76], [-7.43, 4.44, 36.31], [-7.12, 2.08, 36.09], [-5.43, 3.77, 35.26], [-1.09, 2.8, 34.42], [-6.1, 5.77, 34.21], [-6.74, 2.47, 33.72], [-5.19, 4.1, 32.83], [-0.83, 2.96, 32.06], [-6.94, 4.96, 31.36], [-6.46, 2.55, 31.32], [-4.88, 4.36, 30.44], [-0.37, 3.41, 29.76], [-0.17, 1.1, 29.23], [-5.97, 2.88, 29.02], [-4.39, 4.41, 27.96]], "largest_force_eV_per_A": 0.025}, "notes_on_the_results": {"warnings": ["AlGaAs₂'s bare levels, and so the dipole, are those of its partly filled plane, and may be far from a real surface's. So may the line-up, where the crystals hardly bond.", "The joined cell has rearranged, moving an atom of Ga in AlGaAs₂ by 1.6 Å, and another search could end elsewhere.", "Alone, the slab of AlGaAs₂ has rearranged, moving an atom of Ga by 1.2 Å. Its bare levels are that slab's, and the work is measured against it.", "Alone, the slab of CoGe has rearranged, moving an atom of Co by 2.7 Å. Its bare levels are that slab's, and the work is measured against it.", "The joined cell is the search's own, and wasn't started again from the lower bare film, so it may not be the lowest. A lower one would have a higher work, and could have another line-up and dipole.", "The comparison with measurements had each search's own bare slabs and joined cell, so it doesn't test a work that is found this way."]}, "run_times": ["structure search with the learned potential PET-MAD and D3 (136 atoms): 357 s on 16 vCPUs (AMD EPYC).", "r²SCAN+rVV10 potentials and edges of a bulk crystal in our DFT code (4 atoms): 7 s on 16 vCPUs (Intel Xeon).", "HSE06 band edges of a bulk crystal in our DFT code (4 atoms): 9 s on 16 vCPUs (AMD EPYC).", "r²SCAN+rVV10 relaxation of a slab in our DFT code, 7 runs (64 to 136 atoms): 44 to 356 s each on 16 vCPUs (AMD EPYC, Intel Xeon).", "r²SCAN+rVV10 single point of a slab in our DFT code, 7 runs (64 to 136 atoms): 62 to 728 s each on 16 vCPUs (AMD EPYC, Intel Xeon).", "r²SCAN+rVV10 relaxation of the film that starts from the table's slab in our DFT code (72 atoms): 84 s on 16 vCPUs (Intel Xeon).", "r²SCAN+rVV10 single point of the film that starts from the table's slab in our DFT code (72 atoms): 217 s on 16 vCPUs (Intel Xeon).", "HSE06 band edges of AlGaAs₂, at listed points and over the zone, in our DFT code (4 atoms): 11 s on 16 vCPUs (AMD EPYC)."]}